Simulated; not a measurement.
{"formula": "FrAgS", "space_group": "Cmcm", "property": "relaxed structure and formation energy", "method": {"name": "r²SCAN+rVV10", "program": "dft", "known_error": "On compounds with a large volume per atom in our tests, it missed measured formation enthalpies by 0.06 eV per atom and volumes by 1.7% on average."}, "notes": ["A learned potential took the relaxation's first steps, and DFT finished it. No distortion of lower symmetry was looked for, except any that an order of spins or orbitals brings, so the crystal may be unstable against one.", "The values with spin–orbit coupling rest on a further run, with no atom moved. All the others leave it out.", "The hull is built from a list of measured and predicted phases of these elements, in the same method. Most of those were relaxed by a learned potential and then loosely by DFT, which in a few left the potential's cell as it was.", "The formation energy is relative to bcc Fr (a calculated form, as the solid has never been made), fcc Ag and orthorhombic S₈.", "Our list of phases has no other structure of this formula, so none was compared.", "Nearly all the compounds of Fr from which the hull is built are copies of like elements' compounds, so a missing competing phase is likelier than usual.", "Francium has no stable isotope, so this crystal is radioactive.", "r²SCAN+rVV10 puts Cu's and Ag's filled d levels too high, so such a compound's gap is typically 0.6 to 1.1 eV too narrow, and can close."], "values": {"formation_energy_eV_per_atom": -0.76, "energy_above_hull_meV_per_atom": 0, "band_gap_eV": 2.11, "gap_is_direct": false, "least_direct_gap_eV": 2.34, "density_g_per_cm3": 5.94, "volume_Å3_per_atom": 33.84, "magnetic_order": "none", "formation_energy_with_spin_orbit_eV_per_atom": -0.764, "band_gap_with_spin_orbit_eV": 2.11, "least_direct_gap_with_spin_orbit_eV": 2.33, "dimensions_of_bonding": 3, "is_polar": false, "nearest_neighbours_Å": {"Ag–S": 2.36, "Fr–S": 3.61}, "neighbours": {"Fr": "5 S (4 at 3.61 and 1 at 3.78 Å) and 2 Ag at 3.66 Å", "Ag": "2 S at 2.36 Å (180° apart)", "S": "2 Ag at 2.36 Å (87° apart) and 5 Fr (4 at 3.61 and 1 at 3.78 Å) [distorted SAg₂Fr₅ pentagonal bipyramid]"}, "shortest_distances_of_other_pairs_Å": {"Ag–Ag": 3.25, "Fr–Fr": 3.94}, "lowest_mixture_of_other_formulas": [{"formula": "Fr2Ag4S3", "space_group": "C2/m", "share_of_atoms": 0.6, "formation_energy_eV_per_atom": -0.58, "structure_is_by_analogy": true}, {"formula": "Fr3AgS2", "space_group": "P2_1/c", "share_of_atoms": 0.4, "formation_energy_eV_per_atom": -0.991, "structure_is_by_analogy": true}], "energy_above_that_mixture_meV_per_atom": -16}, "structure": {"cell": {"a": 7.115, "b": 8.774, "c": 6.505}, "sites": [["Fr", "4c", 0, 0.3735, 0.25], ["Ag", "4a", 0, 0, 0], ["S", "4c", 0, 0.8045, 0.25]], "relaxed_in": "r²SCAN+rVV10", "before_relaxation": {"source": "a guess, made by putting other elements into another crystal's structure, with its cell estimated from like compounds, by learned potentials and a fit to DFT's volumes", "space_group": "Cmcm", "cell": {"a": 7.192, "b": 8.722, "c": 6.689}, "sites": [["Fr", "4c", 0, 0.3736, 0.25], ["Ag", "4a", 0, 0, 0], ["S", "4c", 0, 0.8025, 0.25]]}}, "notes_on_the_results": {"notes": ["The relaxed crystal is itself among the listed phases, one built by analogy with a form of CsAuS.", "No moments survive from a start with parallel spins.", "The band gap is indirect, from the zone-boundary point k = (0, 1, 0) to a point near k = (0, 0.12, 0). The least direct gap lies at a point near k = (0, 0.14, 0). Here k is in the reciprocal axes of the conventional cell."]}, "run_times": {"relaxation_and_ground_state": ["The learned potential PET-MAD, first guess at the structure, which DFT may not use (6 atoms): 9 s on 4 vCPUs (AMD EPYC).", "r²SCAN+rVV10 single point, 3 runs (6 atoms): from 31 s (32 k-points) to 62 s (48 k-points, spin-polarised) on 4 vCPUs (Intel Xeon), summing to 2.1 min.", "r²SCAN+rVV10 relaxation (6 atoms, 48 k-points, 10 steps): 2.9 min on 4 vCPUs (Intel Xeon).", "r²SCAN+rVV10 single point with band energies, 3 runs (6 atoms, 48 k-points): from 36 s (bands at 17 k-points) to 42 s (bands at 29 k-points) on 4 vCPUs (Intel Xeon), summing to 1.9 min.", "r²SCAN+rVV10+SOC single point with band energies (6 atoms, 32 k-points, bands at 14 k-points): 33 s on 16 vCPUs (Intel Xeon).", "Together these used 37 vCPU-minutes."]}}